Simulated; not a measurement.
{"formula": "La2AgBiS5", "space_group": "Pnma", "property": "orbital make-up of the electronic states", "method": {"name": "r²SCAN, with Löwdin's projections of the states", "program": "our DFT code", "known_error": "In our tests on 61 crystals, our DFT code and VASP agreed within 0.05 eV on a centre and 1 point on a share nine times in ten, but another choice of orbitals often changes a share by 10 to 60% of itself, and typically moves a centre by 0.1 eV, or by 0.3 for an early metal's d and 0.7 for a metal's p."}, "notes": ["Our DFT code projects the states on free atoms' orbitals, made orthogonal by Löwdin's method, and our own script averages over energy, so counts and shares are approximate.", "A shell's centre is the mean energy of the middle 80% of its filled states, over all its element's atoms, and its marks are the means around their 10% and 90% points. Its count includes its share of the bonds, so a formally empty shell has one too.", "Energies are from the valence-band top, and states are counted down to −12 eV, or −17 for La 5d, Bi 6s, Bi 6p and S 3p. A shell may have gaps between its marks, so its centre is a mean and needn't be a level. Weight in a distant band can pull a mark far out, and the centre too.", "The shares of the highest filled and the lowest empty state are means over any states that are degenerate with them. Those within 0.3 eV can differ, since a flatter band nearby can outweigh that state.", "The rest of the states lies in shells that aren't named, such as most elements' outer s, or in no orbital, as between the atoms. Most metals' empty p shells aren't projected on, so their neighbours' counts and shares take in part of that weight.", "The d shell of La is wide enough to take in part of the neighbours' states, so its weight in the filled states can be too high.", "The f shell of La is empty in the free atom, so its count is mixed in from other states, and its weight in the filled states depends much on the projection.", "r²SCAN puts the empty f levels of La too low, so their share of the lowest empty states can be too high.", "These states are calculated without spin–orbit coupling, which would split Bi 6p.", "The remaining notes are on the crystal's structure and ground state.", "r²SCAN puts Cu's and Ag's filled d levels too high, so such a compound's gap is typically 0.6 to 1.1 eV too narrow, and can close.", "With spin–orbit coupling a gap in r²SCAN is usually too narrow, so it needn't be nearer the real one than the gap without."], "caution": "The crystal's structure or ground state is in some doubt; see the notes after the results.", "structure": {"cell": {"a": 12.074, "b": 4.033, "c": 17.684}, "sites": [["Ag", "4c", 0.1057, 0.25, 0.0061], ["La", "4c", 0.1217, 0.25, 0.405], ["La", "4c", 0.4583, 0.25, 0.3182], ["Bi", "4c", 0.2022, 0.25, 0.6375], ["S", "4c", 0.2, 0.25, 0.8817], ["S", "4c", 0.2416, 0.25, 0.2318], ["S", "4c", 0.3903, 0.25, 0.0299], ["S", "4c", 0.4214, 0.25, 0.5928], ["S", "4c", 0.49, 0.25, 0.8021]], "relaxed_in": "r²SCAN", "starting_structure": "a guess, made by putting other elements into another crystal's structure, and relaxing or resizing it with learned potentials"}, "values": {"filled_shells": {"Ag 4d": {"electrons_per_atom": 9.8, "centre_eV": -3.51, "lower_mark_eV": -4.7, "upper_mark_eV": -1.6}, "La 5d": {"electrons_per_atom": 1.7, "centre_eV": null, "lower_mark_eV": null, "upper_mark_eV": -1.3}, "La 4f": {"electrons_per_atom": 0.2, "centre_eV": -1.81, "lower_mark_eV": -3.6, "upper_mark_eV": -0.5}, "Bi 6s": {"electrons_per_atom": 2.0, "centre_eV": -10.01, "lower_mark_eV": -13.6, "upper_mark_eV": -2.5}, "Bi 6p": {"electrons_per_atom": 2.2, "centre_eV": null, "lower_mark_eV": null, "upper_mark_eV": -2.0}, "S 3p": {"electrons_per_atom": 4.7, "centre_eV": -2.53, "lower_mark_eV": -4.6, "upper_mark_eV": -0.9}}, "shares_within_0.3_eV_of_the_valence_band_top_percent": {"S 3p": 71, "Ag 4d": 10, "Bi 6s": 7, "La 5d": 4, "La 4f": 3, "Bi 6p": 2, "the rest": 3}, "shares_within_0.3_eV_of_the_conduction_band_bottom_percent": {"La 5d": 59, "La 4f": 14, "S 3p": 10, "Bi 6p": 8, "Ag 4d": 1, "the rest": 9}, "shares_of_the_highest_filled_state_percent": {"S 3p": 74, "Bi 6s": 8, "Ag 4d": 8, "La 5d": 4, "La 4f": 4, "Bi 6p": 1, "the rest": 2}, "shares_of_the_lowest_empty_state_percent": {"La 5d": 59, "S 3p": 11, "La 4f": 10, "Bi 6p": 9, "Ag 4d": 1, "the rest": 10}}, "ground_state": {"method": "r²SCAN", "program": "our DFT code", "energy_above_hull_meV_per_atom": 0, "magnetic_order": "none"}, "notes_on_the_results": {"notes": ["Part of La 5d lies far down, among the s bands, which pull its lower mark down to −12.2 eV, and can pull its centre too, which comes out at −3.83 eV, so neither is given as a value.", "Part of Bi 6p lies far down, among the s bands, which pull its lower mark down to −12.3 eV, and can pull its centre too, which comes out at −4.58 eV, so neither is given as a value.", "The remaining notes are on the crystal's structure and ground state.", "The ground state's band edges weren't searched for again with spin–orbit coupling, so its gap with that may be too wide."]}, "run_times": {"this_property": ["Our DFT code, r²SCAN single point with density of states (36 atoms, 54 k-points, 280-point k-mesh for the density of states): 2.4 min on 16 vCPUs (AMD EPYC)."]}}